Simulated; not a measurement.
{"formula": "Gd2CuSi3", "space_group": "Fmmm", "property": "magnetic ground state among collinear orders", "method": {"name": "r²SCAN", "program": "dft", "known_error": "On compounds whose moments are Gd's in our tests, it told rightly whether a magnet has a net moment or is an antiferromagnet in 74 of 88, and gave a net moment to 14 of the 68 antiferromagnets. Its competing phases and elements may have used any of our builds. Put on one zero, their energies agreed within 0.13 meV per atom in nine of ten, but about one magnetic run in fifty ended in another state."}, "notes": ["The moments are spins alone, and a site's is that within a sphere whose radius is about 0.4 of its atom's shortest bond.", "A label such as Gd1 counts that element's sites, in the structure's order.", "r²SCAN can choose the wrong magnetic order in a metal."], "caution": "Some of these results are doubtful; see the notes after them.", "structure": {"cell": {"a": 7.992, "b": 8.271, "c": 13.838}, "sites": [["Gd", "8f", 0.25, 0.25, 0.25], ["Gd", "8h", 0, 0.2439, 0], ["Cu", "8i", 0, 0, 0.3335], ["Si", "8i", 0, 0, 0.1692], ["Si", "16n", 0.2444, 0, 0.4154]], "relaxed_in": "r²SCAN", "starting_structure": "a guess, made by putting other elements into another crystal's structure, and relaxing or resizing it with learned potentials"}, "values": {"magnetic_order": "antiferromagnetic", "kind_of_order_is_decided_in_this_method": true, "net_moment_μB_per_formula_unit": 0.0, "site_moments_μB": {"Gd1": [7.13, -7.13], "Gd2": [7.11, -7.11]}, "list_of_orders": [{"order": "the ground state's order (spins opposed in 1/4 of the Gd1–Gd2 pairs at 4.00 Å, half of the Gd1–Gd1 pairs at 4.00 Å and half at 6.92 Å)", "energy_meV_per_magnetic_atom": -12.5}, {"order": "spins opposed in 3/4 of the Gd1–Gd2 pairs at 4.00 Å, half of the Gd1–Gd1 pairs at 4.00 Å and half at 6.92 Å", "energy_meV_per_magnetic_atom": -11.3}, {"order": "spins opposed in half of the Gd1–Gd2 pairs at 4.00 Å, none of the Gd1–Gd1 pairs at 4.00 Å and all at 6.92 Å", "energy_meV_per_magnetic_atom": -10.7}, {"order": "spins opposed in all of the Gd1–Gd2 pairs at 4.00 Å, none of the Gd1–Gd1 pairs at 4.00 Å and none at 6.92 Å", "energy_meV_per_magnetic_atom": -9.3}, {"order": "parallel spins", "energy_meV_per_magnetic_atom": 0}]}, "ground_state": {"method": "r²SCAN", "program": "dft", "energy_above_hull_meV_per_atom": 0}, "notes_on_the_results": {"notes": ["By their coarse meshes of k-points, the list's energies can be several meV off.", "Spins are opposed in 1/4 of the Gd1–Gd2 pairs at 4.00 Å and in half of the Gd1–Gd1 pairs at 4.00 Å. The spins form (111) layers 2.7 Å apart, two up and two down.", "This is the lowest state found from 20 collinear starts. The list's distances and energies, per Gd, are from rougher runs with fewer k-points, on the structure relaxed from parallel spins. With the two compared states relaxed and with the full k-points, this state lies 11.5 meV per Gd below parallel spins. The list leaves out further states, from −10.1 up."]}}